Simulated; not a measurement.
{"series": "Adsorption of ZrCl4 on metals with adsorbed O", "what_changes": "the metal, with its usual cover of O", "about": "These values are gathered from the members' own records, and the series may have further members that aren't given here. A pair of members is compared in the methods that have both. The methods disagree on it if two put it in opposite orders, each by more than any stated margin, and it's otherwise too close to tell if one is within that margin. Signs are counted likewise. A percentage is null where the mean size is within the margin. Agreement between methods doesn't show that they're right.", "quantities": [{"quantity": "adsorption energy, in eV", "methods_and_checks": ["Plane-wave PAW DFT, with one adsorbate in a periodic slab's cell. A learned potential proposed the poses, r²SCAN+rVV10 relaxed the best, and the other functionals took its lowest structure, which they relaxed again on metals and left as it was elsewhere, so another form may be lower in them. Each value is for the lowest structure found in which the adsorbate stays whole, counted from the clean slab and the free adsorbate, and is negative for binding. A member that reacted in every start, or in effect in its lowest structure, is missing. Reactions weren't searched for and no barrier was calculated, so a member with no remark on a lower product may be only metastable too. Members can also differ in their cell, as each one's coverage shows, and unlike surfaces in their slab's thickness and in how fully they're ended."], "members": [{"member": "Ru(0001), with a quarter layer of O in hcp hollows (2×2)", "note": "1.0 per nm²; Zr bonded to the surface's Ru at 2.73 Å; its class is unchecked against measurements", "r²SCAN+rVV10": -2.89, "rev-vdW-DF2": -2.43, "vdW-DF2": -1.7}, {"member": "W(110), with half a layer of O in threefold hollows (2×1)", "note": "0.9 per nm²; Zr bonded to the surface's O at 2.11 Å; the search also met a lower product of a reaction, at -2.47 eV in r²SCAN+rVV10; its class is unchecked against measurements", "r²SCAN+rVV10": -2.29, "rev-vdW-DF2": -1.92, "vdW-DF2": -1.12}, {"member": "Ir(111), with a quarter layer of O in fcc hollows (2×2)", "note": "1.0 per nm²; Zr bonded to the surface's Ir at 2.80 Å; its class is unchecked against measurements", "r²SCAN+rVV10": -2.55, "rev-vdW-DF2": -2.1, "vdW-DF2": -1.32}, {"member": "Pt(111), with a quarter layer of O in fcc hollows (2×2)", "note": "0.9 per nm²; Zr bonded to the surface's O at 1.86 Å, with 2 Pt–O bonds of the slab opened; its class is unchecked against measurements", "r²SCAN+rVV10": -2.18, "rev-vdW-DF2": -1.81, "vdW-DF2": -1.12}], "agreement": {"margin": 0.05, "all methods": {"on_each_member's_sign": {"agree": 4, "disagree": 0}, "on_each_pair's_order": {"agree": 5, "disagree": 0, "too_close_to_tell": 1}}, "rev-vdW-DF2 against r²SCAN+rVV10": {"on_each_member's_sign": {"agree": 4, "disagree": 0}, "on_each_pair's_order": {"agree": 6, "disagree": 0}, "mean_difference": 0.412, "mean_absolute_difference_as_percent_of_the_mean_size": 16.6, "mean_absolute_difference_in_changes_between_members_as_percent_of_their_mean_size": 14.6}, "vdW-DF2 against r²SCAN+rVV10": {"on_each_member's_sign": {"agree": 4, "disagree": 0}, "on_each_pair's_order": {"agree": 5, "disagree": 0, "too_close_to_tell": 1}, "mean_difference": 1.16, "mean_absolute_difference_as_percent_of_the_mean_size": 46.9, "mean_absolute_difference_in_changes_between_members_as_percent_of_their_mean_size": 22.2}}}]}